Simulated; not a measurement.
{"film": "amorphous In–Zn oxide (In:Zn = 1:5)", "defect": "one F in place of an O", "series": "F atoms in place of O in amorphous In–Zn oxide (In:Zn = 1:5), from site to site", "method": "Plane-wave PAW DFT in our DFT code, at the one k-point (¼, ¼, ¼) and at the film's own fixed lattice. r²SCAN found the structures, with the middle of a smooth cutoff at 330 eV in the searches and then at 540 eV. HSE06, DD-PBE0 and HISS are single points at those structures, at 510 eV. DD-PBE0 has 1/ε∞ = 0.253 of exact exchange, by the film's calculated ε∞, and HISS is a double range-separated hybrid. An even number of electrons was relaxed without spin, and then tested for a lower magnetic state in r²SCAN, but not in the hybrids. \"HSE06, relaxed\" is no single point, but has each structure converged again in HSE06. At each charge DFT relaxed starting structures about the site. Where a first round of those gave a form of the wanted sort, with an even number of electrons, a learned potential proposed more. The lowest form of that sort was taken, which needn't be the lowest in the cell. Where hops were searched, it then settled, step by step, into any lower minimum that it reaches with its charge kept, either over less than 0.2 eV or, if that minimum is no hop away, by a way no higher than its lowest hop. The film wasn't annealed about it. At +1 it's the ion F⁻ at the chosen O's site, or within 2.5 Å of it. At −1, r²SCAN searched for a form that traps two further electrons on metals, of which one lies within 4.2 Å of that site or of the ion. Where there is none, or the level (+1/−1) lies over the conduction edge, it's a shallow donor as far as this search shows, and any such trap is at most metastable. Its starts had the ion at or beside its site, so that form and level are for an ion that has had no time to diffuse away. Parting into a neutral vacancy and a distant ion is often lower, and is estimated apart, where both were calculated. That adds the vacancy's formation energy to that of the added ion that is its cell's lowest in r²SCAN, with no interaction or barrier. Charge 0 wasn't searched, since all three traps of one electron that we tested gave it to the band in a larger cell. A hop moves the defect by over 1.5 Å, or changes which anions are bonded to each other. It keeps its charge all the way, and in r²SCAN has a barrier back of at least 0.15 eV. Ways on which the charge leaves for a band weren't aimed at, and don't count. A move of under 2.5 Å counts only if the ion both loses a metal and gains one. Changing places with an O was hardly searched. A hop may only cross the void that it's in, and leaving that can take several times as much, so the lowest doesn't show how mobile it is. Its hops were aimed at places between the film's atoms. Most leave its own site vacant, though an O may move in. Those by way of a second vacancy, which may be far lower, weren't searched. A hop's barrier is r²SCAN's highest saddle over the start, with no zero-point energy or correction for images. Where it has several, those within 0.1 eV of that one were tested too, and some lower ones, as where its prefactor is large. Its rate adds the waiting time over any of them that lengthens the wait by a quarter or more in some method. An untested one may still be the slowest. A rate is along that one way, and counts no time in any minimum but the start. A hop's end may fall further. A single hop may be undone, so these aren't the activation energies of diffusion. Climbing-image nudged elastic bands (NEBs) ran towards the likeliest neighbouring minima. A saddle was sought at each hump, and any that converged was relaxed down both sides, until saddles, or NEBs with no hump, joined the two ends, or a few rounds had run. The lowest hops found are given, with each sort of end in turn. Rates are from harmonic transition-state theory with quantum modes and no thermal expansion, times Skodje and Truhlar's tunnelling factor for a parabolic barrier. A prefactor is one saddle's rate divided by exp(−barrier/kT), so it includes the zero-point energy, which the barrier leaves out. Every method's rate has r²SCAN's prefactor, in which any other mode within 15 cm⁻¹ of zero counts as 15. The modes are the whole cell's, at the lower cutoff. Structures and charges are r²SCAN's. A way that was still unjoined after a few rounds of NEBs was dropped, unless those put it under every joined hop, in which case more were run. In, Ga and Zn count as bonded to O, F or N within 2.65, 2.35 and 2.5 Å, and to Cl within 0.35 more. Two anions are bonded within 2.1 Å, or 2.3 with Cl. A metal's count of O leaves out an added O₂. Its bond to O is broken or made if it passes that length by 0.15 Å on both sides.", "film's_making": "The film is modelled by 6 cubic, periodic and stoichiometric cells of 150 atoms, with no surface and no hydrogen of their own. A learned potential cooled each from a melt, at 30 K/ps from 1,900 to 700 K, at no pressure. Most compositions were cooled more slowly, but those like this one then tend to crystallise. 2 more of this film's cells were dropped for beginning to crystallise. r²SCAN relaxed the cells to zero pressure, though a cube keeps a shear stress of about 1 GPa, and aged them: it put a vacancy (neutral, and +2) or a proton at each O, or a hydride beside each metal atom, relaxed, undid that and relaxed again, and kept any form that was over 0.04 eV lower with no O–O or metal–metal bond. A wider search can still find lower ones. A sputtered or ALD film isn't made so, and its structure may differ.", "known_errors": "At 14 sites of seven such defects in two compositions, r²SCAN's search was repeated with about twice the starts and paths. Two, of F and Cl in an O's place, found lower starts and hadn't ended. Of the others' 14 lowest barriers, eight stayed within 0.05 eV, and six fell, by 3 to 23%, so a lower hop is often missed. Converged again in cells four times as large, in r²SCAN at the lower cutoff, 13 barriers moved by 0.06 eV (root mean square; 4% of their mean), and one of them by about 20%. Another, which moves 26 atoms, didn't converge there. At the same structures, 94 r²SCAN barriers, none of them O₂'s, differed in VASP by 0.05 eV (root mean square; 4% of their mean), and the oxide ion's by 9%. Against the RPA at the same structures, 131 barriers of F, Cl, N₂ and the oxide ion differed by 8% in r²SCAN, 4% in HSE06, 5% in DD-PBE0 and 14% in HISS (root mean squares, over their mean of 1.3 eV). These defects' prefactors weren't tested, and nor was the harmonic approximation.", "lab_check": "We know of no measured barrier or rate that is surely this defect's, so these values are unchecked.", "cell": {"atoms": "In12 Zn60 O78", "side_Å": 12.24, "film's_density_g/cm³": 5.92}, "site": "cell 3, site 145 (InZn3), an O that was chosen at random, apart from its cell's others", "charges": [{"charge": "+1", "start": {"it_is": "a fluoride ion", "its_anions": [{"atom": "F", "its_metals_(and_how_many_O_each_has)": "Zn at 2.09 Å (3 O), In at 2.32 Å (5 O), Zn at 2.42 Å (3 O)", "Bader_charge_e": -0.81}]}, "search": "18 relaxations at neighbouring places, 18 NEBs and 10 saddles, some of which may be the same", "hops": [{"hop": "F moves to another place", "its_move_Å": 3.28, "its_metals": {"kept": "none", "lost": "InZn2", "gained": "InZn3"}, "from_its_site_at_the_start_and_the_end_Å": [0.3, 3.3], "an_O_ends_within_1_Å_of_where_it_was": false, "saddles_on_the_way": 2, "film's_change": {"furthest_move": "F by 3.28 Å", "move_over_0.5_Å": "1 F, 1 O and 3 Zn", "bonds_broken": "1 In–O and 2 Zn–O", "bonds_made": "1 In–O and 2 Zn–O"}, "saddle": {"its_unstable_mode_moves_most": "F", "its_anions": [{"atom": "F", "its_metals_(and_how_many_O_each_has)": "Zn at 2.02 Å (4 O), In at 2.25 Å (5 O), Zn at 2.50 Å (3 O)", "Bader_charge_e": -0.8}], "atoms_within_3.5_Å_of_the_moving_F_xyz": "F 0.00 0.00 0.00; Zn -1.89 -0.05 -0.70; In 1.02 -0.23 -1.99; O 2.28 -0.94 0.26; Zn 1.45 -0.62 1.94; O -1.08 -0.38 -2.42; O -1.97 1.85 -0.12; O 1.23 1.91 -1.52; In -0.13 2.74 -0.11; O 0.00 0.13 2.83; O -2.58 -0.83 1.13; Zn -1.40 -1.22 2.56; Zn -0.72 -3.21 0.24", "imaginary_wavenumber_cm⁻¹": 93}, "end": {"it_is": "a fluoride ion", "its_anions": [{"atom": "F", "its_metals_(and_how_many_O_each_has)": "Zn at 2.18 Å (3 O), In at 2.19 Å (4 O), Zn at 2.30 Å (3 O), Zn at 2.50 Å (4 O)", "Bader_charge_e": -0.81}]}, "end_over_the_start_eV": {"r²SCAN": 0.25, "HSE06": 0.29, "DD-PBE0": 0.28, "HISS": 0.25, "HSE06, relaxed": 0.29}, "barrier_eV": {"r²SCAN": 1.32, "HSE06": 1.42, "DD-PBE0": 1.41, "HISS": 1.41, "HSE06, relaxed": 1.41}, "barrier's_range_across_methods": {"eV": 0.1, "percent_of_their_mean": 7}, "zero-point_change_eV": 0.03, "rates": {"100 °C": {"prefactor_THz": 1.0, "log10_of_the_rate_per_second": {"r²SCAN": -5.8, "HSE06": -7.1, "DD-PBE0": -7.1, "HISS": -7.1, "HSE06, relaxed": -7.0}, "range_in_decades": 1.4}, "250 °C": {"prefactor_THz": 1.2, "log10_of_the_rate_per_second": {"r²SCAN": -0.6, "HSE06": -1.6, "DD-PBE0": -1.5, "HISS": -1.5, "HSE06, relaxed": -1.5}, "range_in_decades": 1.0}, "400 °C": {"prefactor_THz": 1.3, "log10_of_the_rate_per_second": {"r²SCAN": 2.3, "HSE06": 1.5, "DD-PBE0": 1.5, "HISS": 1.5, "HSE06, relaxed": 1.6}, "range_in_decades": 0.8}}}], "barriers_of_the_other_hops_that_were_found,_in_r²SCAN_at_the_lower_cutoff_eV": [2.15, 2.59, 3.06, 3.25], "notes": ["r²SCAN's search also met a minimum 0.16 eV under the start, with the defect 3.1 Å away and 4 of the atoms moved by over 0.5 Å."]}], "note_on_the_runs": "A run of rough relaxations has up to four, with the time of all and the steps of the longest.", "run_times": ["rough r²SCAN relaxations of a search, in our DFT code, 5 runs (150 atoms): 396 to 1,817 s each on 4 vCPUs (AMD EPYC, Intel Xeon).", "rough r²SCAN bands, with their saddles and descents, in our DFT code, 18 runs (150 atoms): 127 to 4,716 s each on 4 vCPUs (AMD EPYC, Intel Xeon).", "r²SCAN saddle search and single point, in our DFT code (150 atoms): 166 s on 8 vCPUs (AMD EPYC).", "single points in HSE06, DD-PBE0, HISS, with the search for lower states, in our DFT code, 2 runs (150 atoms): 36 to 49 s each on one H100.", "HSE06 saddle search and single point, in our DFT code (150 atoms): 26 s on one H100.", "r²SCAN relaxation and single point, in our DFT code (150 atoms): 228 s on 8 vCPUs (Intel Xeon).", "HSE06 relaxation and single point, in our DFT code (150 atoms): 19 s on one H100.", "the whole cell's rough r²SCAN force constants, by finite differences, in our DFT code, 2 runs (150 atoms): 164 to 169 s each on one H100."]}